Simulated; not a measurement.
{"series": "Adsorption of compounds of Ga on bare monoclinic HfO₂(-111)", "what_changes": "the ligands", "about": "These values are gathered from the members' own records, and the series may have further members that aren't given here. A pair of members is compared in the methods that have both. The methods disagree on it if two put it in opposite orders, each by more than any stated margin, and it's otherwise too close to tell if one is within that margin. Signs are counted likewise. A percentage is null where the mean size is within the margin. Agreement between methods doesn't show that they're right.", "quantities": [{"quantity": "adsorption energy, in eV", "methods_and_checks": ["Plane-wave PAW DFT, with one adsorbate in a periodic slab's cell. A learned potential proposed the poses, r²SCAN+rVV10 relaxed the best, and the other functionals took its lowest structure, which they relaxed again on metals and left as it was elsewhere, so another form may be lower in them. Each value is for the lowest structure found in which the adsorbate stays whole, counted from the clean slab and the free adsorbate, and is negative for binding. A member that reacted in every start, or in effect in its lowest structure, is missing. Reactions weren't searched for and no barrier was calculated, so a member with no remark on a lower product may be only metastable too. Members can also differ in their cell, as each one's coverage shows, and unlike surfaces in their slab's thickness and in how fully they're ended."], "members": [{"member": "GaCl3", "note": "0.8 per nm²; Ga bonded to the surface's O at 1.82 Å; counted from the monomer, though its vapour can be largely dimers; its class is unchecked against measurements", "r²SCAN+rVV10": -3.06, "rev-vdW-DF2": -2.58, "RPBE-D3": -2.35, "HSE06-D3": -3.2, "ωB97M-V": -3.13}, {"member": "GaMe3", "note": "0.8 per nm²; Ga bonded to the surface's O at 1.94 Å; its class is unchecked against measurements", "r²SCAN+rVV10": -1.6, "rev-vdW-DF2": -1.21, "RPBE-D3": -1.09, "HSE06-D3": -1.68, "ωB97M-V": -1.62}, {"member": "GaEt3", "note": "0.8 per nm²; Ga bonded to the surface's O at 1.94 Å; its class is unchecked against measurements", "r²SCAN+rVV10": -1.91, "rev-vdW-DF2": -1.46, "RPBE-D3": -1.43, "HSE06-D3": -2.03, "ωB97M-V": -1.96}], "agreement": {"margin": 0.05, "all methods": {"on_each_member's_sign": {"agree": 3, "disagree": 0}, "on_each_pair's_order": {"agree": 3, "disagree": 0}}, "rev-vdW-DF2 against r²SCAN+rVV10": {"on_each_member's_sign": {"agree": 3, "disagree": 0}, "on_each_pair's_order": {"agree": 3, "disagree": 0}, "mean_difference": 0.44, "mean_absolute_difference_as_percent_of_the_mean_size": 20.1, "mean_absolute_difference_in_changes_between_members_as_percent_of_their_mean_size": 6.2}, "RPBE-D3 against r²SCAN+rVV10": {"on_each_member's_sign": {"agree": 3, "disagree": 0}, "on_each_pair's_order": {"agree": 3, "disagree": 0}, "mean_difference": 0.567, "mean_absolute_difference_as_percent_of_the_mean_size": 25.9, "mean_absolute_difference_in_changes_between_members_as_percent_of_their_mean_size": 15.8}, "HSE06-D3 against r²SCAN+rVV10": {"on_each_member's_sign": {"agree": 3, "disagree": 0}, "on_each_pair's_order": {"agree": 3, "disagree": 0}, "mean_difference": -0.113, "mean_absolute_difference_as_percent_of_the_mean_size": 5.2, "mean_absolute_difference_in_changes_between_members_as_percent_of_their_mean_size": 4.1}, "ωB97M-V against r²SCAN+rVV10": {"on_each_member's_sign": {"agree": 3, "disagree": 0}, "on_each_pair's_order": {"agree": 3, "disagree": 0}, "mean_difference": -0.0467, "mean_absolute_difference_as_percent_of_the_mean_size": 2.1, "mean_absolute_difference_in_changes_between_members_as_percent_of_their_mean_size": 3.4}}}]}